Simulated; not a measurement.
{"material": "R-3m NiCl₂(0001) on P-3m1 Nd₂O₂S(0001)", "family": "junctions of semiconductors and insulators", "design": {"substrate": "Nd2O2S", "film": "NiCl2", "fit": 1}, "method": "One abrupt interface between two stoichiometric slabs in vacuum, at 0 K, with the film strained to the substrate. Indices are on the axes of each space group's standard setting. Each crystal was relaxed beforehand in r²SCAN+rVV10 in VASP. The learned potential PET-MAD ranked its faces and endings, and with D3 chose the arrangement, and but for magnetic metals and some other magnets set the film's thinning and inner displacements and each slab's far face, which DFT holds as they are. r²SCAN+rVV10 in our DFT code (PAW, 480 eV, dipole correction) relaxed up to 6 Å on each side of the interface, and the same atoms of each slab alone, for up to three pairs of endings. The values are those of the pair with the highest work of separation less the cost of its two cuts, which is the potential's less what the bare slabs gain in DFT. Band edges are those of the unstrained bulk crystals in HSE06, plus any spin–orbit shift from r²SCAN in VASP, lined up by the atoms' potentials in each slab's middle, and followed to the interface along any field there.", "check_against_measurements": {"summary": "The valence offsets were compared with published measurements on 103 pairs, whatever face was measured, and the conduction offsets on 40, many of them derived from measured gaps. They were 0.91 and 0.93 eV off (root mean square). Half of the valence offsets were within 0.38 eV, but 19 missed by over 1 eV, and the worst by 3.9 eV. Sorted afterwards, those with a face that is said to be made neutral by a partly filled plane, or with a warning of a field, did no better than predicting no change, and those with a gap of over 6 eV were about 1.2 eV off. The work and the dipole are unchecked. About a fifth of the library was added after this comparison: most of its magnets, ordered alloys and semimetals, every crystal of over 24 atoms, and those with Pr, Nd or a noble gas.", "properties": {"valence offset": {"bar": "missed, with a mean error in a change of 0.92 eV, against a bar of 0.35 and 1.76 for predicting no change", "least_change_taken_as_resolved": "0.95 eV"}, "conduction offset": {"bar": "missed, with a mean error in a change of 0.70 eV, against a bar of 0.35 and 1.42 for predicting no change", "least_change_taken_as_resolved": "0.95 eV"}}}, "known_limit": "Our DFT code often warns that a k-mesh, which is shifted off Γ, lacks the crystal's symmetry. For 107 bulk crystals with that warning, the HSE06 gaps were within 0.1 eV of VASP's. Its effect on the slabs is untested.", "warnings": ["HSE06 can miss a magnet's gap by over 1 eV. It makes those of iron(III)'s and chromium(III)'s oxides too wide, and those of manganese(II)'s compounds too narrow.", "The 4f electrons of Nd are held in the core, as for a trivalent atom, by pslibrary's PAW files with an added f projector that was set by agreement with VASP.", "In real Nd₂O₂S, 4f levels can lie inside this gap, which may then be narrower by half an eV or more, and neither code has them.", "Nothing tests how far the two crystals would react in time, or whether this interface could be grown. Other faces, endings or oxygen contents can give very different values."], "caution": "Some of these results are doubtful; see the notes after them.", "substrate": {"formula": "Nd2O2S", "space_group": "P-3m1", "lattice_lengths_A": [3.958, 3.958, 6.808], "face": "(0001)", "cells_in_the_ending": 1, "outer_planes_before_relaxing": "O, Nd at 0.6 Å, S at 2.5 Å", "on_the_relaxed_bare_face": "each element's outermost atom lies at a depth of 0.0 Å for O, 0.6 Å for Nd and 2.5 Å for S", "hse06_gap_eV": 3.89, "r2scan_rvv10_gap_without_spin_orbit_coupling_eV": 3.18, "spin_orbit_coupling_included": true, "bare_ionisation_energy_eV": 5.62, "bare_electron_affinity_eV": 1.73}, "film": {"formula": "NiCl2", "space_group": "R-3m", "lattice_lengths_A": [3.446, 3.446, 17.095], "face": "(0001)", "cells_in_the_ending": 1, "outer_planes_before_relaxing": "Cl, Ni at 1.3 Å, Cl at 2.6 Å", "on_the_relaxed_bare_face": "each element's outermost atom lies at a depth of 0.0 Å for Cl and 1.3 Å for Ni", "note": "The lattice lengths are the unstrained crystal's, and the bare levels the strained film's.", "hse06_gap_eV": 4.23, "r2scan_rvv10_gap_without_spin_orbit_coupling_eV": 2.34, "spin_orbit_coupling_included": false, "bare_ionisation_energy_eV": 8.12, "bare_electron_affinity_eV": 3.88}, "fit": "4 cells of NiCl₂(0001) on 3 of Nd₂O₂S(0001), with [1-210] along [1-100], in 40.7 Å² and 93 atoms; the film is strained by −0.5% and −0.5% in the plane and +0.6% along its normal", "values": {"valence_offset_eV": -2.56, "conduction_offset_eV": -2.22, "work_of_separation_J_per_m2": 0.27, "shortest_distance_across_A": 3.23, "interface_dipole_eV": -0.06, "alignment": "staggered (type II), with the lower conduction edge in NiCl₂ and the higher valence edge in Nd₂O₂S"}, "standard_errors": {}, "definitions": {"valence_offset_eV": "The film's valence edge less the substrate's.", "conduction_offset_eV": "The film's conduction edge less the substrate's.", "work_of_separation_J_per_m2": "The energy to part the interface into two relaxed slabs, with the film still strained.", "shortest_distance_across_A": "The shortest distance between an atom of the substrate and one of the film.", "interface_dipole_eV": "How far joining raises the film's levels against the substrate's, from where a common vacuum level puts them."}, "search": ["the learned potential PET-MAD, with D3's dispersion, relaxed 32 placings, and has a work of separation of 0.41 J/m² for this one", "Nd₂O₂S ends, before relaxing and in one cell of its face, in O, Nd at 0.6 Å, S at 2.5 Å", "NiCl₂ ends, before relaxing and in one cell of its face, in Cl, Ni at 1.3 Å, Cl at 2.6 Å", "the potential has no spin, and was given La in place of Nd and Mg in place of Ni", "in the search, magnetic NiCl₂ kept its bulk's structure throughout"], "other_endings": [], "bonding": "shortest distance across 3.23 Å (Cl–O, the film's atom first); contacts within 1.17 times their covalent radii and 0.7 Å of both atoms' shortest: none", "magnetism": ["bulk NiCl₂ is antiferromagnetic, with 1.6 µB on Ni, which came lowest from 4 collinear starts in VASP's r²SCAN before it was relaxed, by 2 meV for each magnetic atom; longer and non-collinear orders weren't tried, and the real crystal's may differ", "in our DFT code's spheres, which differ from VASP's, its magnetic atoms nearest the interface have 1.6 µB on Ni, against 1.6 µB on Ni at the bare face; inside the slab they have 1.6 µB on Ni", "NiCl₂'s cells are counted as magnetic ones, and its slab's moments needn't cancel", "with spins started as in the bulk, the joined cell has 0.0 µB, and its parts 0.0"], "moments_of_the_structures_atoms_bohr_magnetons": [0.0, 0.0, -0.0, 0.0, 0.0, 0.0, 0.0, 0.0, 0.0, 0.0, 0.0, 0.0, 0.0, -0.0, 0.01, 0.0, 0.0, -0.0, -0.0, 0.0, 0.0, -0.0, 0.0, 0.0, 0.0, 0.0, 0.0, 0.0, -0.0, 0.01, 0.0, -0.0, -0.0, 0.0, 0.0, 0.0, 0.0, 0.0, 0.0, 0.0, 0.0, 0.0, 0.0, -0.0, 0.01, -0.17, -1.59, -0.17, 0.17, 1.59, 0.17, -0.17, -1.59, -0.17, 0.17, 1.58, 0.17, -0.17, -1.59, -0.17, 0.17, 1.59, 0.17, -0.17, -1.59, -0.17, 0.17, 1.58, 0.17, -0.17, -1.59, -0.17, 0.17, 1.59, 0.17, -0.17, -1.59, -0.17, 0.17, 1.58, 0.17, -0.17, -1.59, -0.17, 0.17, 1.59, 0.17, -0.17, -1.59, -0.17, 0.17, 1.58, 0.17], "structure": {"cell_A": [[0.0, 6.855, 0.0], [-5.936, -3.427, 0.0], [0.0, 0.0, 56.0]], "symbols": "O Nd S Nd O O Nd S Nd O O Nd S Nd O O Nd S Nd O O Nd S Nd O O Nd S Nd O O Nd S Nd O O Nd S Nd O O Nd S Nd O Cl Ni Cl Cl Ni Cl Cl Ni Cl Cl Ni Cl Cl Ni Cl Cl Ni Cl Cl Ni Cl Cl Ni Cl Cl Ni Cl Cl Ni Cl Cl Ni Cl Cl Ni Cl Cl Ni Cl Cl Ni Cl Cl Ni Cl Cl Ni Cl", "substrate_atoms": 45, "positions_from_the_learned_potential_A": [[-3.96, 2.28, 7.09], [-1.98, 1.14, 7.68], [-3.96, 0.0, 9.68], [-3.96, 2.28, 11.66], [-1.98, 1.14, 12.33], [-3.96, 2.28, 14.09], [-1.98, 1.14, 14.7], [-3.96, -0.0, 16.61], [-3.96, 2.28, 18.52], [-1.98, 1.14, 19.14], [-3.96, 2.28, 20.9], [-1.98, 1.14, 21.58], [-3.96, 0.01, 23.53], [-3.96, 2.29, 25.54], [-2.0, 1.13, 26.08], [-0.0, 2.28, 7.09], [-3.96, -2.29, 7.68], [-0.0, 0.0, 9.68], [-0.01, 2.28, 11.66], [-3.96, -2.28, 12.33], [-0.0, 2.28, 14.09], [-3.96, -2.28, 14.7], [0.0, 0.0, 16.61], [-0.0, 2.28, 18.52], [-3.96, -2.28, 19.14], [-0.0, 2.28, 20.9], [-3.96, -2.28, 21.58], [-0.0, 0.0, 23.53], [-0.01, 2.29, 25.54], [-3.96, -2.26, 26.07], [-1.98, 5.71, 7.09], [-0.01, 4.57, 7.68], [-1.98, 3.43, 9.68], [-1.99, -1.15, 11.66], [-0.0, 4.57, 12.33], [-1.98, 5.71, 14.09], [-0.0, 4.57, 14.7], [-1.98, 3.43, 16.61], [-1.98, 5.71, 18.52], [-0.0, 4.57, 19.14], [-1.98, 5.71, 20.9], [-0.0, 4.57, 21.58], [-1.98, 3.43, 23.53], [-1.98, -1.14, 25.54], [-5.92, 1.13, 26.08], [-2.04, 0.18, 48.91], [-3.03, -1.54, 47.59], [-1.05, 5.32, 46.26], [-3.03, -1.54, 43.18], [-1.05, 5.32, 41.85], [-2.04, 0.18, 40.53], [-1.05, 5.32, 37.45], [-2.04, 0.18, 36.12], [-0.06, 0.18, 34.8], [-2.04, 0.18, 31.72], [-3.03, -1.54, 30.39], [-1.05, 5.32, 29.06], [-2.04, 3.6, 48.91], [-3.03, 1.89, 47.59], [-1.05, 1.89, 46.26], [-3.03, 1.89, 43.18], [-1.05, 1.89, 41.85], [-2.04, 3.6, 40.53], [-1.05, 1.89, 37.45], [-2.04, 3.6, 36.12], [-0.06, 3.6, 34.8], [-2.04, 3.6, 31.72], [-3.03, 1.89, 30.39], [-1.05, 1.89, 29.06], [-5.0, -1.54, 48.91], [-0.06, 0.18, 47.59], [-4.02, 3.6, 46.26], [-0.06, 0.18, 43.18], [-4.02, 3.6, 41.85], [-5.0, -1.54, 40.53], [-4.02, 3.6, 37.45], [-5.0, -1.54, 36.12], [-3.03, -1.54, 34.8], [-5.0, -1.54, 31.72], [-0.06, 0.18, 30.39], [-4.02, 3.6, 29.06], [-5.0, 1.89, 48.91], [-0.06, 3.6, 47.59], [-4.02, 0.18, 46.26], [-0.06, 3.6, 43.18], [-4.02, 0.18, 41.85], [-5.0, 1.89, 40.53], [-4.02, 0.18, 37.45], [-5.0, 1.89, 36.12], [-3.03, 1.89, 34.8], [-5.0, 1.89, 31.72], [-0.06, 3.6, 30.39], [-4.02, 0.18, 29.06]], "relaxed_positions_A": [[-3.96, 2.28, 7.09], [-1.98, 1.14, 7.68], [-3.96, 0.0, 9.68], [-3.96, 2.28, 11.66], [-1.98, 1.14, 12.33], [-3.96, 2.28, 14.09], [-1.98, 1.14, 14.7], [-3.96, 0.0, 16.61], [-3.96, 2.28, 18.52], [-1.98, 1.14, 19.14], [-3.96, 2.28, 20.9], [-1.98, 1.14, 21.52], [-3.96, -0.0, 23.45], [-3.96, 2.28, 25.39], [-1.99, 1.14, 25.98], [-0.0, 2.28, 7.09], [-3.96, -2.29, 7.68], [-0.0, 0.0, 9.68], [-0.01, 2.28, 11.66], [-3.96, -2.28, 12.33], [0.0, 2.28, 14.09], [-3.96, -2.28, 14.7], [0.0, 0.0, 16.61], [0.0, 2.28, 18.52], [-3.96, -2.28, 19.14], [0.0, 2.28, 20.9], [-3.96, -2.28, 21.52], [-0.0, -0.0, 23.45], [0.0, 2.28, 25.39], [-3.96, -2.28, 25.97], [-1.98, 5.71, 7.09], [-0.01, 4.57, 7.68], [-1.98, 3.43, 9.68], [-1.99, -1.15, 11.66], [0.0, 4.57, 12.33], [-1.98, 5.71, 14.09], [0.0, 4.57, 14.7], [-1.98, 3.43, 16.61], [-1.98, 5.71, 18.52], [0.0, 4.57, 19.14], [-1.98, 5.71, 20.9], [0.0, 4.57, 21.52], [-1.98, 3.43, 23.45], [-1.98, -1.14, 25.39], [-5.93, 1.14, 25.98], [-2.04, 0.18, 48.9], [-3.03, -1.54, 47.58], [-1.05, 5.32, 46.25], [-3.03, -1.54, 43.17], [-1.05, 5.32, 41.84], [-2.04, 0.18, 40.52], [-1.05, 5.32, 37.44], [-2.04, 0.18, 36.11], [-0.06, 0.18, 34.78], [-2.04, 0.18, 31.69], [-3.03, -1.54, 30.37], [-1.07, 5.33, 29.03], [-2.04, 3.6, 48.9], [-3.03, 1.89, 47.58], [-1.05, 1.89, 46.25], [-3.03, 1.89, 43.17], [-1.05, 1.89, 41.84], [-2.04, 3.6, 40.52], [-1.05, 1.89, 37.44], [-2.04, 3.6, 36.11], [-0.06, 3.6, 34.78], [-2.03, 3.6, 31.69], [-3.03, 1.89, 30.37], [-1.03, 1.9, 29.03], [-5.0, -1.54, 48.9], [-0.06, 0.18, 47.58], [-4.02, 3.6, 46.25], [-0.06, 0.18, 43.17], [-4.02, 3.6, 41.84], [-5.0, -1.54, 40.52], [-4.02, 3.6, 37.44], [-5.0, -1.54, 36.11], [-3.03, -1.54, 34.78], [-5.0, -1.54, 31.69], [-0.06, 0.18, 30.37], [-4.02, 3.58, 29.04], [-5.0, 1.89, 48.9], [-0.06, 3.6, 47.58], [-4.02, 0.18, 46.25], [-0.06, 3.6, 43.17], [-4.02, 0.18, 41.84], [-5.0, 1.89, 40.52], [-4.02, 0.18, 37.44], [-5.0, 1.89, 36.11], [-3.03, 1.89, 34.78], [-5.01, 1.89, 31.7], [-0.06, 3.61, 30.36], [-4.01, 0.18, 29.02]], "largest_force_eV_per_A": 0.038}, "notes_on_the_results": {"warnings": ["The slab of Nd₂O₂S carries a field, by which its levels are put 0.13 eV higher at the interface than in its middle. The values are less sure for that."]}, "run_times": ["structure search with the learned potential PET-MAD and D3 (93 atoms): 129 s on 16 vCPUs (AMD EPYC).", "r²SCAN+rVV10 potentials and edges of a bulk crystal in our DFT code, 2 runs (5 to 6 atoms): 6 to 8 s each on 16 vCPUs (AMD EPYC).", "HSE06 band edges of a bulk crystal in our DFT code (5 atoms): 36 s on 16 vCPUs (AMD EPYC).", "HSE06 band edges of a bulk crystal in our DFT code (6 atoms): 24 s on 16 vCPUs (Intel Xeon).", "r²SCAN+rVV10 relaxation of a slab in our DFT code, 3 runs (45 to 93 atoms): 78 to 1,916 s each on 16 vCPUs (Intel Xeon).", "r²SCAN+rVV10 single point of a slab in our DFT code, 3 runs (45 to 93 atoms): 29 to 237 s each on 16 vCPUs (Intel Xeon)."]}